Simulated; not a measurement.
{"series": "Ordered monolayers: R = phenyl; bare GaN(10-10); 4.06 molecules per nm²", "what_changes": "the head", "about": "These values are gathered from the members' own records, and the series may have further members that aren't given here. A pair of members is compared in the methods that have both. The methods disagree on it if two put it in opposite orders, each by more than any stated margin, and it's otherwise too close to tell if one is within that margin. Signs are counted likewise. A percentage is null where the mean size is within the margin. Agreement between methods doesn't show that they're right.", "quantities": [{"quantity": "the energy of the equation, per molecule, in eV", "methods_and_checks": ["Plane-wave PAW DFT in VASP 6.6.1, at 0 K with no vibrations. rev-vdW-DF2 relaxed the structures, and r²SCAN+rVV10, optB88-vdW and BEEF-vdW are single points on those. These calculations missed our marks against measured monolayers, as their changes of work function are off by 69 to 87%, mostly too negative, and their energies are unchecked. A second, harder search of 55 random layers found a packing over 0.1 eV lower for 3 of them, by up to 0.3 eV (16%). It moved their changes of work function, which depend strongly on the packing, by about 0.14 eV (12%) on average, and by up to 1.6 eV."], "members": [{"member": "R–COOH → RCOO* + H*", "rev-vdW-DF2": -3.41, "r²SCAN+rVV10": -3.72, "optB88-vdW": -3.68, "BEEF-vdW": -3.12}, {"member": "R–NH₂ → RNH₂*", "note": "Protons moved as it relaxed. In each cell the molecules have given 2 to the face, where by the equation they give none. The values are of the relaxed structure.", "rev-vdW-DF2": -2.41, "r²SCAN+rVV10": -2.69, "optB88-vdW": -2.61, "BEEF-vdW": -1.96}, {"member": "R–OH → RO* + H*", "rev-vdW-DF2": -2.85, "r²SCAN+rVV10": -3.14, "optB88-vdW": -3.06, "BEEF-vdW": -2.44}, {"member": "R–PO(OH)₂ → RPO₃H* + H*", "note": "Protons moved as it relaxed. In each cell the molecules have given 3 to the face, where by the equation they give 2. The values are of the relaxed structure.", "rev-vdW-DF2": -4.54, "r²SCAN+rVV10": -4.92, "optB88-vdW": -4.85, "BEEF-vdW": -4.15}, {"member": "R–SH → RS* + H*", "rev-vdW-DF2": -2.94, "r²SCAN+rVV10": -3.17, "optB88-vdW": -3.15, "BEEF-vdW": -2.63}, {"member": "R–SO₃H → RSO₃* + H*", "rev-vdW-DF2": -3.65, "r²SCAN+rVV10": -3.99, "optB88-vdW": -3.96, "BEEF-vdW": -3.41}], "agreement": {"margin": 0.1, "all methods": {"on_each_member's_sign": {"agree": 6, "disagree": 0}, "on_each_pair's_order": {"agree": 14, "disagree": 0, "too_close_to_tell": 1}}, "r²SCAN+rVV10 against rev-vdW-DF2": {"on_each_member's_sign": {"agree": 6, "disagree": 0}, "on_each_pair's_order": {"agree": 14, "disagree": 0, "too_close_to_tell": 1}, "mean_difference": -0.305, "mean_absolute_difference_as_percent_of_the_mean_size": 9.2, "mean_absolute_difference_in_changes_between_members_as_percent_of_their_mean_size": 7.0}, "optB88-vdW against rev-vdW-DF2": {"on_each_member's_sign": {"agree": 6, "disagree": 0}, "on_each_pair's_order": {"agree": 14, "disagree": 0, "too_close_to_tell": 1}, "mean_difference": -0.252, "mean_absolute_difference_as_percent_of_the_mean_size": 7.6, "mean_absolute_difference_in_changes_between_members_as_percent_of_their_mean_size": 6.7}, "BEEF-vdW against rev-vdW-DF2": {"on_each_member's_sign": {"agree": 6, "disagree": 0}, "on_each_pair's_order": {"agree": 14, "disagree": 0, "too_close_to_tell": 1}, "mean_difference": 0.348, "mean_absolute_difference_as_percent_of_the_mean_size": 10.6, "mean_absolute_difference_in_changes_between_members_as_percent_of_their_mean_size": 11.0}}}, {"quantity": "the change of work function, in eV", "methods_and_checks": ["Plane-wave PAW DFT in VASP 6.6.1, at 0 K with no vibrations. rev-vdW-DF2 relaxed the structures, and r²SCAN+rVV10, optB88-vdW and BEEF-vdW are single points on those. These calculations missed our marks against measured monolayers, as their changes of work function are off by 69 to 87%, mostly too negative, and their energies are unchecked. A second, harder search of 55 random layers found a packing over 0.1 eV lower for 3 of them, by up to 0.3 eV (16%). It moved their changes of work function, which depend strongly on the packing, by about 0.14 eV (12%) on average, and by up to 1.6 eV."], "members": [{"member": "R–COOH → RCOO* + H*", "rev-vdW-DF2": -1.29, "r²SCAN+rVV10": -1.26, "optB88-vdW": -1.29, "BEEF-vdW": -1.17}, {"member": "R–NH₂ → RNH₂*", "note": "Protons moved as it relaxed. In each cell the molecules have given 2 to the face, where by the equation they give none. The values are of the relaxed structure.", "rev-vdW-DF2": -0.77, "r²SCAN+rVV10": -0.72, "optB88-vdW": -0.76, "BEEF-vdW": -0.62}, {"member": "R–OH → RO* + H*", "rev-vdW-DF2": -0.41, "r²SCAN+rVV10": -0.35, "optB88-vdW": -0.4, "BEEF-vdW": -0.27}, {"member": "R–PO(OH)₂ → RPO₃H* + H*", "note": "Protons moved as it relaxed. In each cell the molecules have given 3 to the face, where by the equation they give 2. The values are of the relaxed structure.", "rev-vdW-DF2": -0.12, "r²SCAN+rVV10": -0.01, "optB88-vdW": -0.1, "BEEF-vdW": 0.07}, {"member": "R–SH → RS* + H*", "rev-vdW-DF2": -0.71, "r²SCAN+rVV10": -0.66, "optB88-vdW": -0.69, "BEEF-vdW": -0.57}, {"member": "R–SO₃H → RSO₃* + H*", "rev-vdW-DF2": -1.21, "r²SCAN+rVV10": -1.16, "optB88-vdW": -1.21, "BEEF-vdW": -1.07}], "agreement": {"margin": 0.3, "all methods": {"on_each_member's_sign": {"agree": 4, "disagree": 0, "too_close_to_tell": 2}, "on_each_pair's_order": {"agree": 11, "disagree": 0, "too_close_to_tell": 4}}, "r²SCAN+rVV10 against rev-vdW-DF2": {"on_each_member's_sign": {"agree": 5, "disagree": 0, "too_close_to_tell": 1}, "on_each_pair's_order": {"agree": 11, "disagree": 0, "too_close_to_tell": 4}, "mean_difference": 0.0583, "mean_absolute_difference_as_percent_of_the_mean_size": 7.8, "mean_absolute_difference_in_changes_between_members_as_percent_of_their_mean_size": 5.2}, "optB88-vdW against rev-vdW-DF2": {"on_each_member's_sign": {"agree": 5, "disagree": 0, "too_close_to_tell": 1}, "on_each_pair's_order": {"agree": 11, "disagree": 0, "too_close_to_tell": 4}, "mean_difference": 0.01, "mean_absolute_difference_as_percent_of_the_mean_size": 1.3, "mean_absolute_difference_in_changes_between_members_as_percent_of_their_mean_size": 1.9}, "BEEF-vdW against rev-vdW-DF2": {"on_each_member's_sign": {"agree": 4, "disagree": 0, "too_close_to_tell": 2}, "on_each_pair's_order": {"agree": 11, "disagree": 0, "too_close_to_tell": 4}, "mean_difference": 0.147, "mean_absolute_difference_as_percent_of_the_mean_size": 19.5, "mean_absolute_difference_in_changes_between_members_as_percent_of_their_mean_size": 4.6}}}]}